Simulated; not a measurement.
{"series": "180° walls in monolayers of SnS's type, with Ge and Te above, X and Te below", "what_changes": "the element X", "about": "These values are gathered from the members' own records, and the series may have further members that aren't given here. A pair of members is compared in the methods that have both. The methods disagree on it if two put it in opposite orders, each by more than any stated margin, and it's otherwise too close to tell if one is within that margin. Signs are counted likewise. A percentage is null where the mean size is within the margin. Agreement between methods doesn't show that they're right.", "quantities": [{"quantity": "the lower wall's energy in the wider stripes, in meV/Å", "methods_and_checks": ["Plane-wave PAW DFT in VASP, for free-standing layers with static nuclei, each in its method's own structure. Each layer's type of structure is assumed, and it may never have been made in that form. These walls weren't checked against measurements."], "members": [{"member": "GeTe", "note": "Its own record lists a doubt.", "r²SCAN+rVV10": 84.59}, {"member": "PbGeTe₂ (Ge and Te above, Pb and Te below)", "r²SCAN+rVV10": 51.88, "PBEsol": 27.75, "LDA": 26.32}, {"member": "SnGeTe₂ (Ge and Te above, Sn and Te below)", "note": "Its own record lists a doubt.", "r²SCAN+rVV10": 63.45, "PBEsol": 20.07}]}]}